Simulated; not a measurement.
{"series": "On bare wurtzite ZnO(10-10), one Zn atom takes 2 Cl and then one CO after another", "what_changes": "their number", "about": "These values are gathered from the members' own records, and the series may have further members that aren't given here. A pair of members is compared in the methods that have both. The methods disagree on it if two put it in opposite orders, each by more than any stated margin, and it's otherwise too close to tell if one is within that margin. Signs are counted likewise. A percentage is null where the mean size is within the margin. Agreement between methods doesn't show that they're right.", "quantities": [{"quantity": "the energy to take up the last ligand, in eV", "methods_and_checks": ["A model of a step in thermal atomic layer etching. Materials and reagents are varied systematically, so this pair needn't be a known or workable etch. Each value is the energy of its equation's right side less the left, so a large positive one is a very unfavourable step. What isn't in square brackets is a gas. Each gas is the one written molecule, though some would condense or form dimers, as those of Al and Ga do strongly. Plane-wave PAW DFT, with no zero-point terms. Learned potentials proposed the structures, r²SCAN+rVV10 converged them, and any other method is a single point on those. RPBE has no dispersion term, so can put a state that dispersion binds, as it does a large adsorbed molecule, far too high. This sort of step hasn't been checked against measurements on surfaces. With two or more ligands on the atom, one search alone can miss a far lower form. "], "members": [{"member": "1", "note": "[Zn with 2 Cl, 2 H] + CO → [Zn with 2 Cl and 1 CO, 2 H]. With 2 Cl, a ligand is mainly bonded to a neighbouring Zn atom. With 2 Cl and 1 CO, the Zn atom has moved 5.7 Å from its site, and is already partly removed. By DFT, the surface with 2 Cl and 1 CO on its Zn atom and 2 H on its O atoms is metastable by about 0.5 eV.", "r²SCAN+rVV10": -0.27, "HSE06-D3(BJ)": -0.24, "rev-vdW-DF2": -0.25, "RPBE": -0.16, "ωB97M-V": -0.2}, {"member": "2", "note": "[Zn with 2 Cl and 1 CO, 2 H] + CO → [Zn with 2 Cl and 2 CO, 2 H]. With 2 Cl and 1 CO, the Zn atom has moved 5.7 Å from its site, and is already partly removed. With 2 Cl and 2 CO, the Zn atom has moved 7.1 Å from its site, and is already partly removed. By a learned potential, the surface with 2 Cl and 2 CO on its Zn atom and 2 H on its O atoms is metastable by about 0.8 eV.", "r²SCAN+rVV10": -0.3, "HSE06-D3(BJ)": -0.23, "rev-vdW-DF2": -0.26, "RPBE": 0.14, "ωB97M-V": -0.08}], "agreement": {"margin": 0.03, "all methods but RPBE": {"on_each_member's_sign": {"agree": 2, "disagree": 0}, "on_each_pair's_order": {"agree": 0, "disagree": 0, "too_close_to_tell": 1}}, "all methods": {"on_each_member's_sign": {"agree": 1, "disagree": 1}, "on_each_pair's_order": {"agree": 0, "disagree": 0, "too_close_to_tell": 1}}, "HSE06-D3(BJ) against r²SCAN+rVV10": {"on_each_member's_sign": {"agree": 2, "disagree": 0}, "on_each_pair's_order": {"agree": 0, "disagree": 0, "too_close_to_tell": 1}, "mean_difference": 0.05, "mean_absolute_difference_as_percent_of_the_mean_size": 17.5, "mean_absolute_difference_in_changes_between_members_as_percent_of_their_mean_size": null}, "rev-vdW-DF2 against r²SCAN+rVV10": {"on_each_member's_sign": {"agree": 2, "disagree": 0}, "on_each_pair's_order": {"agree": 0, "disagree": 0, "too_close_to_tell": 1}, "mean_difference": 0.03, "mean_absolute_difference_as_percent_of_the_mean_size": 10.5, "mean_absolute_difference_in_changes_between_members_as_percent_of_their_mean_size": null}, "ωB97M-V against r²SCAN+rVV10": {"on_each_member's_sign": {"agree": 2, "disagree": 0}, "on_each_pair's_order": {"agree": 0, "disagree": 0, "too_close_to_tell": 1}, "mean_difference": 0.145, "mean_absolute_difference_as_percent_of_the_mean_size": 50.9, "mean_absolute_difference_in_changes_between_members_as_percent_of_their_mean_size": null}, "RPBE against r²SCAN+rVV10": {"on_each_member's_sign": {"agree": 1, "disagree": 1}, "on_each_pair's_order": {"agree": 0, "disagree": 0, "too_close_to_tell": 1}, "mean_difference": 0.275, "mean_absolute_difference_as_percent_of_the_mean_size": 96.5, "mean_absolute_difference_in_changes_between_members_as_percent_of_their_mean_size": null}}}, {"quantity": "the energy for the atom to leave with its ligands, in eV", "methods_and_checks": ["A model of a step in thermal atomic layer etching. Materials and reagents are varied systematically, so this pair needn't be a known or workable etch. Each value is the energy of its equation's right side less the left, so a large positive one is a very unfavourable step. What isn't in square brackets is a gas. Each gas is the one written molecule, though some would condense or form dimers, as those of Al and Ga do strongly. Plane-wave PAW DFT, with no zero-point terms. Learned potentials proposed the structures, r²SCAN+rVV10 converged them, and any other method is a single point on those. RPBE has no dispersion term, so can put a state that dispersion binds, as it does a large adsorbed molecule, far too high. This sort of step hasn't been checked against measurements on surfaces. With two or more ligands on the atom, one search alone can miss a far lower form. "], "members": [{"member": "1", "note": "[Zn with 2 Cl and 1 CO, 2 H] → [vacancy, 2 H] + ZnCl₂(CO). With 2 Cl and 1 CO, the Zn atom has moved 5.7 Å from its site, and is already partly removed. By DFT, the surface with 2 Cl and 1 CO on its Zn atom and 2 H on its O atoms is metastable by about 0.5 eV.", "r²SCAN+rVV10": 3.17, "HSE06-D3(BJ)": 3.16, "rev-vdW-DF2": 2.66, "RPBE": 1.6, "ωB97M-V": 3.13}, {"member": "2", "note": "[Zn with 2 Cl and 2 CO, 2 H] → [vacancy, 2 H] + ZnCl₂(CO)₂. With 2 Cl and 2 CO, the Zn atom has moved 7.1 Å from its site, and is already partly removed. By a learned potential, the surface with 2 Cl and 2 CO on its Zn atom and 2 H on its O atoms is metastable by about 0.8 eV.", "r²SCAN+rVV10": 3.16, "HSE06-D3(BJ)": 3.19, "rev-vdW-DF2": 2.72, "RPBE": 1.46, "ωB97M-V": 3.09}], "agreement": {"margin": 0.03, "all methods but RPBE": {"on_each_member's_sign": {"agree": 2, "disagree": 0}, "on_each_pair's_order": {"agree": 0, "disagree": 1}}, "all methods": {"on_each_member's_sign": {"agree": 2, "disagree": 0}, "on_each_pair's_order": {"agree": 0, "disagree": 1}}, "HSE06-D3(BJ) against r²SCAN+rVV10": {"on_each_member's_sign": {"agree": 2, "disagree": 0}, "on_each_pair's_order": {"agree": 0, "disagree": 0, "too_close_to_tell": 1}, "mean_difference": 0.01, "mean_absolute_difference_as_percent_of_the_mean_size": 0.6, "mean_absolute_difference_in_changes_between_members_as_percent_of_their_mean_size": null}, "rev-vdW-DF2 against r²SCAN+rVV10": {"on_each_member's_sign": {"agree": 2, "disagree": 0}, "on_each_pair's_order": {"agree": 0, "disagree": 0, "too_close_to_tell": 1}, "mean_difference": -0.475, "mean_absolute_difference_as_percent_of_the_mean_size": 15.0, "mean_absolute_difference_in_changes_between_members_as_percent_of_their_mean_size": null}, "ωB97M-V against r²SCAN+rVV10": {"on_each_member's_sign": {"agree": 2, "disagree": 0}, "on_each_pair's_order": {"agree": 0, "disagree": 0, "too_close_to_tell": 1}, "mean_difference": -0.055, "mean_absolute_difference_as_percent_of_the_mean_size": 1.7, "mean_absolute_difference_in_changes_between_members_as_percent_of_their_mean_size": null}, "RPBE against r²SCAN+rVV10": {"on_each_member's_sign": {"agree": 2, "disagree": 0}, "on_each_pair's_order": {"agree": 0, "disagree": 0, "too_close_to_tell": 1}, "mean_difference": -1.64, "mean_absolute_difference_as_percent_of_the_mean_size": 51.7, "mean_absolute_difference_in_changes_between_members_as_percent_of_their_mean_size": null}}}, {"quantity": "the energy of the whole removal from this site, in eV", "methods_and_checks": ["A model of a step in thermal atomic layer etching. Materials and reagents are varied systematically, so this pair needn't be a known or workable etch. Each value is the energy of its equation's right side less the left, so a large positive one is a very unfavourable step. What isn't in square brackets is a gas. Each gas is the one written molecule, though some would condense or form dimers, as those of Al and Ga do strongly. Plane-wave PAW DFT, with no zero-point terms. Learned potentials proposed the structures, r²SCAN+rVV10 converged them, and any other method is a single point on those. RPBE has no dispersion term, so can put a state that dispersion binds, as it does a large adsorbed molecule, far too high. This sort of step hasn't been checked against measurements on surfaces. With two or more ligands on the atom, one search alone can miss a far lower form. "], "members": [{"member": "1", "note": "[surface] + 2 HCl + CO → [vacancy, 2 H] + ZnCl₂(CO).", "r²SCAN+rVV10": -1.34, "HSE06-D3(BJ)": -1.36, "rev-vdW-DF2": -1.36, "RPBE": -1.62, "ωB97M-V": -1.38}, {"member": "2", "note": "[surface] + 2 HCl + 2 CO → [vacancy, 2 H] + ZnCl₂(CO)₂.", "r²SCAN+rVV10": -1.64, "HSE06-D3(BJ)": -1.56, "rev-vdW-DF2": -1.56, "RPBE": -1.62, "ωB97M-V": -1.5}], "agreement": {"margin": 0.03, "all methods but RPBE": {"on_each_member's_sign": {"agree": 2, "disagree": 0}, "on_each_pair's_order": {"agree": 1, "disagree": 0}}, "all methods": {"on_each_member's_sign": {"agree": 2, "disagree": 0}, "on_each_pair's_order": {"agree": 0, "disagree": 0, "too_close_to_tell": 1}}, "HSE06-D3(BJ) against r²SCAN+rVV10": {"on_each_member's_sign": {"agree": 2, "disagree": 0}, "on_each_pair's_order": {"agree": 1, "disagree": 0}, "mean_difference": 0.03, "mean_absolute_difference_as_percent_of_the_mean_size": 3.4, "mean_absolute_difference_in_changes_between_members_as_percent_of_their_mean_size": 33.3}, "rev-vdW-DF2 against r²SCAN+rVV10": {"on_each_member's_sign": {"agree": 2, "disagree": 0}, "on_each_pair's_order": {"agree": 1, "disagree": 0}, "mean_difference": 0.03, "mean_absolute_difference_as_percent_of_the_mean_size": 3.4, "mean_absolute_difference_in_changes_between_members_as_percent_of_their_mean_size": 33.3}, "ωB97M-V against r²SCAN+rVV10": {"on_each_member's_sign": {"agree": 2, "disagree": 0}, "on_each_pair's_order": {"agree": 1, "disagree": 0}, "mean_difference": 0.05, "mean_absolute_difference_as_percent_of_the_mean_size": 6.0, "mean_absolute_difference_in_changes_between_members_as_percent_of_their_mean_size": 60.0}, "RPBE against r²SCAN+rVV10": {"on_each_member's_sign": {"agree": 2, "disagree": 0}, "on_each_pair's_order": {"agree": 0, "disagree": 0, "too_close_to_tell": 1}, "mean_difference": -0.13, "mean_absolute_difference_as_percent_of_the_mean_size": 10.1, "mean_absolute_difference_in_changes_between_members_as_percent_of_their_mean_size": 100.0}}}, {"quantity": "the energy of the whole removal from the bulk crystal, in eV", "methods_and_checks": ["A model of a step in thermal atomic layer etching. Materials and reagents are varied systematically, so this pair needn't be a known or workable etch. Each value is the energy of its equation's right side less the left, so a large positive one is a very unfavourable step. What isn't in square brackets is a gas. Each gas is the one written molecule, though some would condense or form dimers, as those of Al and Ga do strongly. Plane-wave PAW DFT, with no zero-point terms. Learned potentials proposed the structures, r²SCAN+rVV10 converged them, and any other method is a single point on those. RPBE has no dispersion term, so can put a state that dispersion binds, as it does a large adsorbed molecule, far too high. This sort of step hasn't been checked against measurements on surfaces. With two or more ligands on the atom, one search alone can miss a far lower form. "], "members": [{"member": "1", "note": "[Zn's share of the crystal] + 2 HCl + CO → ZnCl₂(CO) + H₂O.", "r²SCAN+rVV10": -0.09, "HSE06-D3(BJ)": -0.2, "rev-vdW-DF2": -0.26, "RPBE": -0.86, "ωB97M-V": -0.12}, {"member": "2", "note": "[Zn's share of the crystal] + 2 HCl + 2 CO → ZnCl₂(CO)₂ + H₂O.", "r²SCAN+rVV10": -0.4, "HSE06-D3(BJ)": -0.4, "rev-vdW-DF2": -0.45, "RPBE": -0.87, "ωB97M-V": -0.24}], "agreement": {"margin": 0.03, "all methods but RPBE": {"on_each_member's_sign": {"agree": 2, "disagree": 0}, "on_each_pair's_order": {"agree": 1, "disagree": 0}}, "all methods": {"on_each_member's_sign": {"agree": 2, "disagree": 0}, "on_each_pair's_order": {"agree": 0, "disagree": 0, "too_close_to_tell": 1}}, "HSE06-D3(BJ) against r²SCAN+rVV10": {"on_each_member's_sign": {"agree": 2, "disagree": 0}, "on_each_pair's_order": {"agree": 1, "disagree": 0}, "mean_difference": -0.055, "mean_absolute_difference_as_percent_of_the_mean_size": 22.4, "mean_absolute_difference_in_changes_between_members_as_percent_of_their_mean_size": 35.5}, "rev-vdW-DF2 against r²SCAN+rVV10": {"on_each_member's_sign": {"agree": 2, "disagree": 0}, "on_each_pair's_order": {"agree": 1, "disagree": 0}, "mean_difference": -0.11, "mean_absolute_difference_as_percent_of_the_mean_size": 44.9, "mean_absolute_difference_in_changes_between_members_as_percent_of_their_mean_size": 38.7}, "ωB97M-V against r²SCAN+rVV10": {"on_each_member's_sign": {"agree": 2, "disagree": 0}, "on_each_pair's_order": {"agree": 1, "disagree": 0}, "mean_difference": 0.065, "mean_absolute_difference_as_percent_of_the_mean_size": 38.8, "mean_absolute_difference_in_changes_between_members_as_percent_of_their_mean_size": 61.3}, "RPBE against r²SCAN+rVV10": {"on_each_member's_sign": {"agree": 2, "disagree": 0}, "on_each_pair's_order": {"agree": 0, "disagree": 0, "too_close_to_tell": 1}, "mean_difference": -0.62, "mean_absolute_difference_as_percent_of_the_mean_size": 253.1, "mean_absolute_difference_in_changes_between_members_as_percent_of_their_mean_size": 96.8}}}]}